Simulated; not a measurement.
{"series": "Interstitials at the intrinsic stacking fault on (1 1 1) in zinc-blende SiC", "what_changes": "the guest", "about": "These values are gathered from the members' own records, and the series may have further members that aren't given here. A pair of members is compared in the methods that have both. The methods disagree on it if two put it in opposite orders, each by more than any stated margin, and it's otherwise too close to tell if one is within that margin. Signs are counted likewise. A percentage is null where the mean size is within the margin. Agreement between methods doesn't show that they're right.", "quantities": [{"quantity": "the segregation energy on the lowest site found in the fault's own layers, in eV", "methods_and_checks": [{"for": ["interstitial H, at a charge of +1", "interstitial Li, at a charge of +1", "interstitial Na, at a charge of +1", "interstitial Cu, at a charge of +1"], "about": "Each energy is against a site far from the fault, and is negative where the fault binds the guest. The fault is polar: in r²SCAN an electron's potential energy steps by +0.244 eV across it, as the height rises towards the cation face. So a positive guest lies 0.244 eV higher anywhere below the fault, until free carriers screen the step. Its energies are shifted to count from the crystal on the other side, with the repeated cell's own field taken out. Every method takes r²SCAN's step, so they agree more than they otherwise would. r²SCAN relaxed a member in VASP 6.6.1, with plane waves and PAW, and any other functional is a single point on that structure, scaled to its own volume but for HSE06, which had one k-point and adds r²SCAN's change from that to its mesh. No segregation energy has been checked against a measurement. Any checks and tests that are quoted were made in another program, our DFT code, on like cells. On 33 cases in semiconductors, the two programs' segregation energies differed on average by 0.005 eV (2%) in r²SCAN and 0.004 (2%) in HSE06, and at most by 0.04 of 1.5 eV."}, {"for": ["interstitial He, neutral"], "about": "Each energy is against a site far from the fault, and is negative where the fault binds the guest. r²SCAN relaxed a member in VASP 6.6.1, with plane waves and PAW, and any other functional is a single point on that structure, scaled to its own volume but for HSE06, which had one k-point and adds r²SCAN's change from that to its mesh. No segregation energy has been checked against a measurement. Any checks and tests that are quoted were made in another program, our DFT code, on like cells. On 33 cases in semiconductors, the two programs' segregation energies differed on average by 0.005 eV (2%) in r²SCAN and 0.004 (2%) in HSE06, and at most by 0.04 of 1.5 eV."}], "members": [{"member": "interstitial H, at a charge of +1", "r2SCAN": 0.031, "HSE06": 0.032, "PBEsol": 0.031}, {"member": "interstitial He, neutral", "r2SCAN": -0.577, "HSE06": -0.569, "PBEsol": -0.538}, {"member": "interstitial Li, at a charge of +1", "r2SCAN": 0.241, "HSE06": 0.258, "PBEsol": 0.232}, {"member": "interstitial Na, at a charge of +1", "r2SCAN": -1.33, "HSE06": -1.318, "PBEsol": -1.249}, {"member": "interstitial Cu, at a charge of +1", "r2SCAN": 0.384, "HSE06": 0.335, "PBEsol": 0.366}], "agreement": {"margin": 0.01, "all methods": {"on_each_member's_sign": {"agree": 5, "disagree": 0}, "on_each_pair's_order": {"agree": 10, "disagree": 0}}, "HSE06 against r2SCAN": {"on_each_member's_sign": {"agree": 5, "disagree": 0}, "on_each_pair's_order": {"agree": 10, "disagree": 0}, "mean_difference": -0.0022, "mean_absolute_difference_as_percent_of_the_mean_size": 3.4, "mean_absolute_difference_in_changes_between_members_as_percent_of_their_mean_size": 3.4}, "PBEsol against r2SCAN": {"on_each_member's_sign": {"agree": 5, "disagree": 0}, "on_each_pair's_order": {"agree": 10, "disagree": 0}, "mean_difference": 0.0186, "mean_absolute_difference_as_percent_of_the_mean_size": 5.7, "mean_absolute_difference_in_changes_between_members_as_percent_of_their_mean_size": 5.8}}}]}